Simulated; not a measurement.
{"material": "P-3m1 CaMg₂Sb₂(0001) on Pnma SrCaSn(100)", "family": "junctions of semiconductors and insulators", "design": {"substrate": "SrCaSn", "film": "CaMg2Sb2", "fit": 1}, "method": "One abrupt interface between two stoichiometric slabs in vacuum, at 0 K, with the film strained to the substrate. Indices are on the axes of each space group's standard setting. Each crystal was relaxed beforehand in r²SCAN+rVV10 in VASP. The learned potential PET-MAD ranked its faces and endings, and with D3 chose the arrangement, and but for magnetic metals and some other magnets set the film's thinning and inner displacements and each slab's far face, which DFT holds as they are. r²SCAN+rVV10 in our DFT code (PAW, 480 eV, dipole correction) relaxed up to 6 Å on each side of the interface, and the same atoms of each slab alone, for up to three pairs of endings. The values are those of the pair with the highest work of separation less the cost of its two cuts, which is the potential's less what the bare slabs gain in DFT. Band edges are those of the unstrained bulk crystals in HSE06, plus any spin–orbit shift from r²SCAN in VASP, lined up by the atoms' potentials in each slab's middle, and followed to the interface along any field there.", "check_against_measurements": {"summary": "The valence offsets were compared with published measurements on 103 pairs, whatever face was measured, and the conduction offsets on 40, many of them derived from measured gaps. They were 0.91 and 0.93 eV off (root mean square). Half of the valence offsets were within 0.38 eV, but 19 missed by over 1 eV, and the worst by 3.9 eV. Sorted afterwards, those with a face that is said to be made neutral by a partly filled plane, or with a warning of a field, did no better than predicting no change, and those with a gap of over 6 eV were about 1.2 eV off. The work and the dipole are unchecked. About a fifth of the library was added after this comparison: most of its magnets, ordered alloys and semimetals, every crystal of over 24 atoms, and those with Pr, Nd or a noble gas.", "properties": {"valence offset": {"bar": "missed, with a mean error in a change of 0.92 eV, against a bar of 0.35 and 1.76 for predicting no change", "least_change_taken_as_resolved": "0.95 eV"}, "conduction offset": {"bar": "missed, with a mean error in a change of 0.70 eV, against a bar of 0.35 and 1.42 for predicting no change", "least_change_taken_as_resolved": "0.95 eV"}}}, "warnings": ["Nothing tests how far the two crystals would react in time, or whether this interface could be grown. Other faces, endings or oxygen contents can give very different values."], "caution": "Some of these results are doubtful; see the notes after them.", "substrate": {"formula": "SrCaSn", "space_group": "Pnma", "lattice_lengths_A": [8.417, 5.141, 9.607], "face": "(100)", "cells_in_the_ending": 1, "outer_planes_before_relaxing": "Sr, Ca at 1.1 Å, Sn₂ at 1.9 Å, Ca at 2.8 Å", "on_the_relaxed_bare_face": "each element's outermost atom lies at a depth of 0.0 Å for Sr, 0.6 Å for Ca and 1.3 Å for Sn", "hse06_gap_eV": 0.62, "r2scan_rvv10_gap_without_spin_orbit_coupling_eV": 0.57, "spin_orbit_coupling_included": true, "bare_ionisation_energy_eV": 2.39, "bare_electron_affinity_eV": 1.77}, "film": {"formula": "CaMg2Sb2", "space_group": "P-3m1", "lattice_lengths_A": [4.652, 4.652, 7.538], "face": "(0001)", "cells_in_the_ending": 1, "outer_planes_before_relaxing": "Mg, Sb at 0.9 Å, Ca at 2.8 Å", "on_the_relaxed_bare_face": "each element's outermost atom lies at a depth of 0.0 Å for Mg, 0.6 Å for Sb and 2.6 Å for Ca", "note": "The lattice lengths are the unstrained crystal's, and the bare levels the strained film's.", "hse06_gap_eV": 1.17, "r2scan_rvv10_gap_without_spin_orbit_coupling_eV": 1.15, "spin_orbit_coupling_included": true, "bare_ionisation_energy_eV": 3.8, "bare_electron_affinity_eV": 2.62}, "fit": "8 cells of CaMg₂Sb₂(0001) on 3 of SrCaSn(100), with [11-20] along [001], in 148.2 Å² and 228 atoms; the film is strained by +3.3% and −4.3% in the plane and +0.6% along its normal", "values": {"valence_offset_eV": -0.7, "conduction_offset_eV": -0.15, "work_of_separation_J_per_m2": 0.89, "shortest_distance_across_A": 2.78, "interface_dipole_eV": 0.71, "alignment": "between types I and II, as the two conduction edges are nearly level"}, "standard_errors": {}, "definitions": {"valence_offset_eV": "The film's valence edge less the substrate's.", "conduction_offset_eV": "The film's conduction edge less the substrate's.", "work_of_separation_J_per_m2": "The energy to part the interface into two relaxed slabs, with the film still strained.", "shortest_distance_across_A": "The shortest distance between an atom of the substrate and one of the film.", "interface_dipole_eV": "How far joining raises the film's levels against the substrate's, from where a common vacuum level puts them."}, "search": ["the learned potential PET-MAD, with D3's dispersion, relaxed 32 placings, and has a work of separation of 1.01 J/m² for this one", "SrCaSn ends, before relaxing and in one cell of its face, in Sr, Ca at 1.1 Å, Sn₂ at 1.9 Å, Ca at 2.8 Å", "CaMg₂Sb₂ ends, before relaxing and in one cell of its face, in Mg, Sb at 0.9 Å, Ca at 2.8 Å"], "other_endings": [], "bonding": "shortest distance across 2.78 Å (Mg–Sn, the film's atom first); contacts within 1.17 times their covalent radii and 0.7 Å of both atoms' shortest: Mg–Sn 3.4 per nm² at 2.78–3.18 Å, Sb–Sr 3.4 per nm² at 3.12–3.50 Å, Sb–Ca 2.0 per nm² at 3.22–3.39 Å, Mg–Sr 4.7 per nm² at 3.32–3.71 Å, Mg–Ca 3.4 per nm² at 3.32–3.55 Å", "structure": {"cell_A": [[0.0, 9.607, 0.0], [-15.423, 0.0, 0.0], [0.0, 0.0, 60.48]], "symbols": "Sr Ca Sn Sn Ca Sr Sr Ca Sn Sn Ca Sr Sr Ca Sn Sn Ca Sr Sr Ca Sn Sn Ca Sr Sr Ca Sn Sn Ca Sr Sr Ca Sn Sn Ca Sr Sr Ca Sn Sn Ca Sr Sr Ca Sn Sn Ca Sr Sr Ca Sn Sn Ca Sr Sr Ca Sn Sn Ca Sr Sr Ca Sn Sn Ca Sr Sr Ca Sn Sn Ca Sr Sr Ca Sn Sn Ca Sr Sr Ca Sn Sn Ca Sr Sr Ca Sn Sn Ca Sr Sr Ca Sn Sn Ca Sr Sr Ca Sn Sn Ca Sr Sr Ca Sn Sn Ca Sr Mg Sb Ca Sb Mg Mg Sb Ca Sb Mg Mg Sb Ca Sb Mg Mg Sb Ca Sb Mg Mg Sb Ca Sb Mg Mg Sb Ca Sb Mg Mg Sb Ca Sb Mg Mg Sb Ca Sb Mg Mg Sb Ca Sb Mg Mg Sb Ca Sb Mg Mg Sb Ca Sb Mg Mg Sb Ca Sb Mg Mg Sb Ca Sb Mg Mg Sb Ca Sb Mg Mg Sb Ca Sb Mg Mg Sb Ca Sb Mg Mg Sb Ca Sb Mg Mg Sb Ca Sb Mg Mg Sb Ca Sb Mg Mg Sb Ca Sb Mg Mg Sb Ca Sb Mg Mg Sb Ca Sb Mg Mg Sb Ca Sb Mg Mg Sb Ca Sb Mg", "substrate_atoms": 108, "positions_from_the_learned_potential_A": [[-9.0, 7.88, 7.06], [-9.0, 3.96, 7.7], [-6.43, 5.95, 8.32], [-9.0, 1.1, 8.91], [-6.42, 9.06, 9.55], [-6.43, 3.09, 10.52], [-8.99, 6.58, 10.95], [-9.0, 0.69, 12.06], [-6.43, 8.55, 12.76], [-9.0, 3.75, 13.0], [-6.43, 5.48, 13.73], [-6.43, 1.75, 14.8], [-9.0, 7.86, 15.17], [-9.0, 4.12, 16.24], [-6.43, 5.86, 16.97], [-9.0, 1.05, 17.21], [-6.43, 8.93, 17.94], [-6.43, 3.05, 19.01], [-9.0, 6.56, 19.38], [-9.0, 0.68, 20.45], [-6.43, 8.55, 21.18], [-9.0, 3.75, 21.41], [-6.43, 5.48, 22.15], [-6.43, 1.75, 23.22], [-9.0, 7.86, 23.58], [-9.0, 4.12, 24.66], [-6.43, 5.86, 25.39], [-9.0, 1.05, 25.62], [-6.41, 8.89, 26.37], [-6.45, 3.06, 27.34], [-9.1, 6.51, 27.82], [-9.04, 0.54, 28.75], [-6.33, 8.61, 29.56], [-9.04, 3.73, 29.52], [-6.42, 5.69, 30.53], [-6.71, 1.96, 31.01], [-3.86, 7.88, 7.06], [-3.86, 3.96, 7.7], [-1.28, 5.95, 8.32], [-3.86, 1.1, 8.91], [-1.28, 9.06, 9.55], [-1.28, 3.09, 10.52], [-3.85, 6.58, 10.95], [-3.86, 0.69, 12.06], [-1.29, 8.55, 12.76], [-3.86, 3.75, 13.0], [-1.29, 5.48, 13.73], [-1.29, 1.75, 14.8], [-3.86, 7.86, 15.17], [-3.86, 4.12, 16.24], [-1.29, 5.86, 16.97], [-3.86, 1.05, 17.21], [-1.29, 8.93, 17.94], [-1.29, 3.05, 19.01], [-3.86, 6.56, 19.38], [-3.86, 0.68, 20.45], [-1.29, 8.55, 21.18], [-3.86, 3.75, 21.41], [-1.29, 5.48, 22.15], [-1.29, 1.75, 23.22], [-3.86, 7.86, 23.58], [-3.86, 4.12, 24.66], [-1.29, 5.86, 25.39], [-3.86, 1.05, 25.62], [-1.23, 8.92, 26.35], [-1.23, 3.07, 27.48], [-3.78, 6.52, 27.85], [-3.83, 0.6, 28.79], [-1.24, 8.44, 29.53], [-3.97, 3.7, 29.84], [-1.45, 5.54, 30.99], [-1.64, 1.7, 31.43], [-14.14, 7.88, 7.06], [-14.14, 3.96, 7.7], [-11.57, 5.95, 8.32], [-14.14, 1.1, 8.91], [-11.57, 9.06, 9.55], [-11.57, 3.09, 10.52], [-14.14, 6.58, 10.95], [-14.14, 0.69, 12.06], [-11.57, 8.55, 12.76], [-14.14, 3.75, 13.0], [-11.57, 5.48, 13.73], [-11.57, 1.75, 14.8], [-14.14, 7.86, 15.17], [-14.14, 4.12, 16.24], [-11.57, 5.86, 16.97], [-14.14, 1.05, 17.21], [-11.57, 8.93, 17.94], [-11.57, 3.05, 19.01], [-14.14, 6.56, 19.38], [-14.14, 0.68, 20.45], [-11.57, 8.55, 21.18], [-14.14, 3.75, 21.41], [-11.57, 5.48, 22.15], [-11.57, 1.75, 23.22], [-14.14, 7.86, 23.58], [-14.14, 4.12, 24.66], [-11.57, 5.86, 25.39], [-14.14, 1.05, 25.62], [-11.62, 8.91, 26.36], [-11.66, 3.08, 27.46], [-14.16, 6.53, 27.95], [-14.11, 0.57, 29.1], [-11.57, 8.42, 29.52], [-14.2, 3.7, 29.76], [-11.57, 5.45, 30.93], [-11.17, 1.88, 31.5], [-5.85, 6.44, 53.42], [-4.63, 4.03, 52.8], [-7.17, 4.03, 50.83], [-5.9, 6.43, 48.99], [-4.68, 4.03, 48.05], [-5.86, 6.43, 46.09], [-4.64, 4.03, 45.14], [-7.2, 4.03, 43.28], [-5.9, 6.43, 41.41], [-4.68, 4.03, 40.47], [-5.86, 6.43, 38.51], [-4.63, 4.05, 37.57], [-7.14, 4.17, 35.72], [-5.83, 6.28, 33.63], [-4.38, 3.87, 32.81], [-2.0, 4.03, 53.42], [-0.78, 1.63, 52.8], [-3.32, 1.63, 50.83], [-2.05, 4.03, 48.99], [-0.82, 1.63, 48.05], [-2.01, 4.03, 46.09], [-0.78, 1.63, 45.14], [-3.34, 1.63, 43.28], [-2.05, 4.03, 41.41], [-0.82, 1.63, 40.47], [-2.01, 4.03, 38.51], [-0.75, 1.63, 37.49], [-3.5, 1.59, 35.9], [-1.76, 4.02, 33.84], [-0.72, 1.53, 34.6], [-5.85, 1.63, 53.42], [-4.63, 8.84, 52.8], [-7.17, 8.84, 50.83], [-5.9, 1.63, 48.99], [-4.68, 8.83, 48.05], [-5.86, 1.63, 46.09], [-4.64, 8.84, 45.14], [-7.2, 8.84, 43.28], [-5.9, 1.63, 41.41], [-4.68, 8.83, 40.47], [-5.86, 1.63, 38.51], [-4.63, 8.8, 37.6], [-7.1, 8.67, 35.7], [-5.78, 1.52, 33.94], [-4.88, 8.7, 32.37], [-2.0, 8.84, 53.42], [-0.78, 6.43, 52.8], [-3.32, 6.44, 50.83], [-2.05, 8.84, 48.99], [-0.82, 6.43, 48.05], [-2.01, 8.84, 46.09], [-0.78, 6.43, 45.14], [-3.34, 6.43, 43.28], [-2.05, 8.84, 41.41], [-0.82, 6.43, 40.47], [-2.01, 8.84, 38.51], [-0.83, 6.44, 37.62], [-3.29, 6.44, 35.6], [-2.25, 8.9, 33.84], [-15.38, 8.38, 32.21], [-13.57, 6.44, 53.42], [-12.35, 4.03, 52.8], [-14.89, 4.03, 50.83], [-13.62, 6.43, 48.99], [-12.39, 4.03, 48.05], [-13.58, 6.43, 46.09], [-12.35, 4.03, 45.14], [-14.91, 4.03, 43.28], [-13.62, 6.43, 41.41], [-12.39, 4.03, 40.47], [-13.58, 6.43, 38.51], [-12.34, 4.02, 37.57], [-14.86, 4.35, 35.87], [-13.67, 6.35, 33.51], [-14.37, 3.78, 32.51], [-9.71, 4.03, 53.42], [-8.49, 1.63, 52.8], [-11.03, 1.63, 50.83], [-9.76, 4.03, 48.99], [-8.53, 1.63, 48.05], [-9.72, 4.03, 46.09], [-8.49, 1.63, 45.14], [-11.05, 1.63, 43.28], [-9.76, 4.03, 41.41], [-8.53, 1.63, 40.47], [-9.72, 4.03, 38.51], [-8.52, 1.63, 37.43], [-11.36, 1.56, 35.7], [-10.05, 4.02, 33.8], [-8.5, 1.71, 34.18], [-13.57, 1.63, 53.42], [-12.35, 8.84, 52.8], [-14.89, 8.84, 50.83], [-13.62, 1.63, 48.99], [-12.39, 8.83, 48.05], [-13.58, 1.63, 46.09], [-12.35, 8.84, 45.14], [-14.91, 8.84, 43.28], [-13.62, 1.63, 41.41], [-12.39, 8.83, 40.47], [-13.58, 1.63, 38.51], [-12.38, 8.82, 37.57], [-14.86, 8.43, 35.64], [-13.71, 1.09, 33.43], [-12.12, 8.41, 32.36], [-9.71, 8.84, 53.42], [-8.49, 6.43, 52.8], [-11.03, 6.44, 50.83], [-9.76, 8.84, 48.99], [-8.53, 6.43, 48.05], [-9.72, 8.84, 46.09], [-8.49, 6.43, 45.14], [-11.05, 6.43, 43.28], [-9.76, 8.84, 41.41], [-8.53, 6.43, 40.47], [-9.72, 8.84, 38.51], [-8.52, 6.43, 37.54], [-11.15, 6.45, 35.66], [-9.77, 8.88, 33.82], [-8.59, 6.38, 33.29]], "relaxed_positions_A": [[-9.0, 7.88, 7.06], [-9.0, 3.96, 7.7], [-6.43, 5.95, 8.32], [-9.0, 1.1, 8.91], [-6.42, 9.06, 9.55], [-6.43, 3.09, 10.52], [-8.99, 6.58, 10.95], [-9.0, 0.69, 12.06], [-6.43, 8.55, 12.76], [-9.0, 3.75, 13.0], [-6.43, 5.48, 13.73], [-6.43, 1.75, 14.8], [-9.0, 7.86, 15.17], [-9.0, 4.12, 16.24], [-6.43, 5.86, 16.97], [-9.0, 1.05, 17.21], [-6.43, 8.93, 17.94], [-6.43, 3.05, 19.01], [-9.0, 6.56, 19.38], [-9.0, 0.68, 20.45], [-6.43, 8.55, 21.18], [-9.0, 3.75, 21.41], [-6.43, 5.48, 22.15], [-6.43, 1.75, 23.22], [-9.0, 7.86, 23.58], [-9.0, 4.12, 24.66], [-6.43, 5.86, 25.39], [-9.0, 1.05, 25.62], [-6.41, 8.9, 26.37], [-6.46, 3.06, 27.31], [-9.09, 6.53, 27.85], [-9.04, 0.59, 28.81], [-6.34, 8.64, 29.55], [-9.02, 3.83, 29.69], [-6.34, 5.7, 30.49], [-6.62, 1.99, 30.98], [-3.86, 7.88, 7.06], [-3.86, 3.96, 7.7], [-1.28, 5.95, 8.32], [-3.86, 1.1, 8.91], [-1.28, 9.06, 9.55], [-1.28, 3.09, 10.52], [-3.85, 6.58, 10.95], [-3.86, 0.69, 12.06], [-1.29, 8.55, 12.76], [-3.86, 3.75, 13.0], [-1.29, 5.48, 13.73], [-1.29, 1.75, 14.8], [-3.86, 7.86, 15.17], [-3.86, 4.12, 16.24], [-1.29, 5.86, 16.97], [-3.86, 1.05, 17.21], [-1.29, 8.93, 17.94], [-1.29, 3.05, 19.01], [-3.86, 6.56, 19.38], [-3.86, 0.68, 20.45], [-1.29, 8.55, 21.18], [-3.86, 3.75, 21.41], [-1.29, 5.48, 22.15], [-1.29, 1.75, 23.22], [-3.86, 7.86, 23.58], [-3.86, 4.12, 24.66], [-1.29, 5.86, 25.39], [-3.86, 1.05, 25.62], [-1.23, 8.92, 26.33], [-1.24, 3.08, 27.44], [-3.77, 6.53, 27.81], [-3.82, 0.6, 28.77], [-1.24, 8.45, 29.53], [-3.93, 3.69, 29.82], [-1.44, 5.52, 30.96], [-1.62, 1.71, 31.43], [-14.14, 7.88, 7.06], [-14.14, 3.96, 7.7], [-11.57, 5.95, 8.32], [-14.14, 1.1, 8.91], [-11.57, 9.06, 9.55], [-11.57, 3.09, 10.52], [-14.14, 6.58, 10.95], [-14.14, 0.69, 12.06], [-11.57, 8.55, 12.76], [-14.14, 3.75, 13.0], [-11.57, 5.48, 13.73], [-11.57, 1.75, 14.8], [-14.14, 7.86, 15.17], [-14.14, 4.12, 16.24], [-11.57, 5.86, 16.97], [-14.14, 1.05, 17.21], [-11.57, 8.93, 17.94], [-11.57, 3.05, 19.01], [-14.14, 6.56, 19.38], [-14.14, 0.68, 20.45], [-11.57, 8.55, 21.18], [-14.14, 3.75, 21.41], [-11.57, 5.48, 22.15], [-11.57, 1.75, 23.22], [-14.14, 7.86, 23.58], [-14.14, 4.12, 24.66], [-11.57, 5.86, 25.39], [-14.14, 1.05, 25.62], [-11.6, 8.92, 26.37], [-11.61, 3.11, 27.45], [-14.16, 6.55, 27.9], [-14.13, 0.6, 28.98], [-11.59, 8.48, 29.56], [-14.2, 3.71, 29.77], [-11.67, 5.52, 30.95], [-11.26, 1.95, 31.49], [-5.87, 6.41, 53.46], [-4.65, 4.0, 52.85], [-7.19, 4.01, 50.88], [-5.92, 6.41, 49.04], [-4.69, 4.0, 48.1], [-5.88, 6.41, 46.13], [-4.65, 4.0, 45.19], [-7.21, 4.0, 43.33], [-5.92, 6.41, 41.46], [-4.69, 4.0, 40.52], [-5.88, 6.41, 38.55], [-4.65, 4.03, 37.62], [-7.2, 4.13, 35.72], [-5.88, 6.25, 33.63], [-4.36, 3.89, 32.82], [-2.01, 4.01, 53.46], [-0.79, 1.6, 52.85], [-3.33, 1.6, 50.88], [-2.06, 4.0, 49.04], [-0.84, 1.6, 48.1], [-2.02, 4.0, 46.13], [-0.79, 1.6, 45.19], [-3.36, 1.6, 43.33], [-2.06, 4.0, 41.46], [-0.84, 1.6, 40.52], [-2.02, 4.0, 38.55], [-0.78, 1.61, 37.55], [-3.53, 1.58, 35.92], [-1.76, 4.04, 33.88], [-0.75, 1.53, 34.62], [-5.87, 1.6, 53.46], [-4.65, 8.81, 52.85], [-7.19, 8.81, 50.88], [-5.92, 1.6, 49.04], [-4.69, 8.8, 48.1], [-5.88, 1.6, 46.13], [-4.65, 8.81, 45.19], [-7.21, 8.81, 43.33], [-5.92, 1.6, 41.46], [-4.69, 8.8, 40.52], [-5.88, 1.6, 38.55], [-4.65, 8.78, 37.64], [-7.13, 8.63, 35.68], [-5.8, 1.54, 33.96], [-4.91, 8.7, 32.39], [-2.01, 8.81, 53.46], [-0.79, 6.41, 52.85], [-3.33, 6.41, 50.88], [-2.06, 8.81, 49.04], [-0.84, 6.4, 48.1], [-2.02, 8.81, 46.13], [-0.79, 6.41, 45.19], [-3.36, 6.41, 43.33], [-2.06, 8.81, 41.46], [-0.84, 6.4, 40.52], [-2.02, 8.81, 38.55], [-0.84, 6.42, 37.66], [-3.32, 6.42, 35.58], [-2.26, 8.89, 33.86], [-15.38, 8.38, 32.2], [-13.58, 6.41, 53.46], [-12.36, 4.0, 52.85], [-14.9, 4.01, 50.88], [-13.63, 6.41, 49.04], [-12.4, 4.0, 48.1], [-13.59, 6.41, 46.13], [-12.36, 4.0, 45.19], [-14.92, 4.0, 43.33], [-13.63, 6.41, 41.46], [-12.4, 4.0, 40.52], [-13.59, 6.41, 38.55], [-12.36, 4.01, 37.64], [-14.84, 4.35, 35.88], [-13.68, 6.36, 33.55], [-14.38, 3.77, 32.54], [-9.72, 4.01, 53.46], [-8.5, 1.6, 52.85], [-11.04, 1.6, 50.88], [-9.77, 4.0, 49.04], [-8.55, 1.6, 48.1], [-9.73, 4.0, 46.13], [-8.51, 1.6, 45.19], [-11.07, 1.6, 43.33], [-9.77, 4.0, 41.46], [-8.55, 1.6, 40.52], [-9.73, 4.0, 38.55], [-8.53, 1.6, 37.53], [-11.32, 1.54, 35.74], [-10.11, 3.98, 33.95], [-8.54, 1.67, 34.0], [-13.58, 1.6, 53.46], [-12.36, 8.81, 52.85], [-14.9, 8.81, 50.88], [-13.63, 1.6, 49.04], [-12.4, 8.8, 48.1], [-13.59, 1.6, 46.13], [-12.36, 8.81, 45.19], [-14.92, 8.81, 43.33], [-13.63, 1.6, 41.46], [-12.4, 8.8, 40.52], [-13.59, 1.6, 38.55], [-12.4, 8.79, 37.63], [-14.87, 8.43, 35.66], [-13.71, 1.12, 33.55], [-12.14, 8.46, 32.43], [-9.72, 8.81, 53.46], [-8.5, 6.41, 52.85], [-11.04, 6.41, 50.88], [-9.77, 8.81, 49.04], [-8.55, 6.4, 48.1], [-9.73, 8.81, 46.13], [-8.51, 6.41, 45.19], [-11.07, 6.41, 43.33], [-9.77, 8.81, 41.46], [-8.55, 6.4, 40.52], [-9.73, 8.81, 38.55], [-8.53, 6.41, 37.61], [-11.13, 6.44, 35.67], [-9.74, 8.79, 33.83], [-8.64, 6.23, 33.01]], "largest_force_eV_per_A": 0.047}, "notes_on_the_results": {"warnings": ["The joined cell has rearranged, moving an atom of Mg in CaMg₂Sb₂ by 2.3 Å, and another search could end elsewhere."]}, "run_times": ["structure search with the learned potential PET-MAD and D3 (228 atoms): 375 s on 16 vCPUs (AMD EPYC).", "r²SCAN+rVV10 potentials and edges of a bulk crystal in our DFT code, 2 runs (5 to 12 atoms): 6 to 11 s each on 16 vCPUs (AMD EPYC, Intel Xeon).", "HSE06 band edges of a bulk crystal in our DFT code, 2 runs (5 to 12 atoms): 7 to 14 s each on 16 vCPUs (AMD EPYC).", "r²SCAN+rVV10 relaxation of a slab in our DFT code, 3 runs (108 to 228 atoms): 113 to 2,131 s each on 16 vCPUs (Intel Xeon).", "r²SCAN+rVV10 single point of a slab in our DFT code, 3 runs (108 to 228 atoms): 79 to 441 s each on 16 vCPUs (AMD EPYC, Intel Xeon)."]}